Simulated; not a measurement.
{"formula": "BaAu2F12", "space_group": "P-4m2", "property": "Bader charges", "method": {"name": "r²SCAN+rVV10, with Bader's analysis of the density", "program": "our DFT code", "known_error": "In our tests on over 100 crystals, our DFT code's and VASP's mean charges of an element differed by 0.01 e in the median, and by about 0.3 e at most, in perchlorates, where our DFT code's match a calculation with all the electrons."}, "notes": ["Sites are numbered by element in the order of the structure's list, and are given only where an element's atoms differ by 0.05 e or more.", "A Bader charge is not an oxidation state: in a salt it's usually smaller, and in an alloy it also counts how the atoms share the space.", "Our own script averages the atoms' charges, and gives any maximum of the density on a bond between two like atoms of a non-metal or metalloid to those atoms.", "The values leave out spin–orbit coupling.", "The remaining notes are on the crystal's structure and ground state.", "In our tests on compounds of Rh, Ir, Pd, Pt or Au with oxygen or a halogen, the gap in r²SCAN+rVV10 was typically 30 to 50% narrower than HSE06's, which may itself be too wide."], "values": {"mean_charges_e": {"Ba": 1.78, "Au": 2.18, "F": -0.51}, "charges_of_unlike_sites_e": {"F1": -0.45, "F2": -0.54, "F3": -0.52}, "mean_basin_volumes_Å3": {"Ba": 24.1, "Au": 11.4, "F": 15.0}}, "structure": {"cell": {"a": 6.223, "c": 6.505}, "sites": [["Ba", "1a", 0, 0, 0], ["Au", "2g", 0, 0.5, 0.2818], ["F", "2g", 0, 0.5, 0.5722], ["F", "2g", 0, 0.5, 0.9858], ["F", "8l", 0.2075, 0.2735, 0.2735]], "relaxed_in": "r²SCAN+rVV10", "starting_structure": "a guess, made by putting other elements into another crystal's structure, and relaxing or resizing it with learned potentials"}, "ground_state": {"method": "r²SCAN+rVV10", "program": "our DFT code", "energy_above_hull_meV_per_atom": 20, "magnetic_order": "none"}, "notes_on_the_results": {"notes": ["The basins leave out 10% of the cell, where the density is under 0.001 electrons per bohr³.", "The remaining notes are on the crystal's structure and ground state.", "The crystal lies 20 meV per atom above another structure of this formula, one built by analogy with a form of BaSb₂F₁₂, in space group P1."]}, "run_times": {"this_property": ["Our DFT code, r²SCAN+rVV10 single point with Bader charges (15 atoms, 150 k-points): 33 s on 4 vCPUs (AMD EPYC)."]}}